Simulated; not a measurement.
{"formula": "PtSc6I10", "space_group": "P-1", "property": "Bader charges", "method": {"name": "r²SCAN+rVV10, with Bader's analysis of the density", "program": "our DFT code", "known_error": "In our tests on over 100 crystals, our DFT code's and VASP's mean charges of an element differed by 0.01 e in the median, and by about 0.3 e at most, in perchlorates, where our DFT code's match a calculation with all the electrons."}, "notes": ["Sites are numbered by element in the order of the structure's list, and are given only where an element's atoms differ by 0.05 e or more.", "A Bader charge is not an oxidation state: in a salt it's usually smaller, and in an alloy it also counts how the atoms share the space.", "Our own script averages the atoms' charges, and gives any maximum of the density on a bond between two like atoms of a non-metal or metalloid to those atoms.", "The values leave out spin–orbit coupling."], "caution": "The crystal's structure or ground state is in some doubt; see the notes after the results.", "structure": {"cell": {"a": 7.239, "b": 9.191, "c": 9.218, "alpha": 107.27, "beta": 97, "gamma": 104.65}, "sites": [["Pt", "1a", 0, 0, 0], ["Sc", "2i", 0.0277, 0.7135, 0.9146], ["Sc", "2i", 0.1121, 0.0382, 0.7567], ["Sc", "2i", 0.3519, 0.1255, 0.1649], ["I", "2i", 0.0875, 0.3706, 0.8185], ["I", "2i", 0.2109, 0.736, 0.6479], ["I", "2i", 0.2649, 0.0899, 0.4629], ["I", "2i", 0.3573, 0.4532, 0.2741], ["I", "2i", 0.454, 0.8156, 0.0939]], "relaxed_in": "r²SCAN+rVV10", "starting_structure": "a guess, made by putting other elements into another crystal's structure, and relaxing or resizing it with learned potentials"}, "values": {"mean_charges_e": {"Pt": -3.01, "Sc": 1.65, "I": -0.69}, "charges_of_unlike_sites_e": {"I1": -0.7, "I2": -0.68, "I3": -0.7, "I4": -0.64, "I5": -0.73}, "mean_basin_volumes_Å3": {"Pt": 36.9, "Sc": 12.0, "I": 44.4}}, "ground_state": {"method": "r²SCAN+rVV10", "program": "our DFT code", "energy_above_hull_meV_per_atom": 0, "magnetic_order": "none"}, "notes_on_the_results": {"notes": ["The remaining notes are on the crystal's structure and ground state.", "In our tests on compounds of Rh, Ir, Pd, Pt or Au with oxygen or a halogen, so narrow a gap in r²SCAN+rVV10 was typically 45 to 65% narrower than HSE06's, which may itself be too wide."]}, "run_times": {"this_property": ["Our DFT code, r²SCAN+rVV10 single point with Bader charges (17 atoms, 80 k-points): 38 s on 16 vCPUs (Intel Xeon)."]}}